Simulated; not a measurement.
{"material": "Cmcm Y₃Ge₄(001) on P6₃/mmc WS₂(0001)", "family": "metals on semiconductors and insulators", "design": {"substrate": "WS2", "film": "Y3Ge4", "fit": 1}, "method": "One abrupt interface between two stoichiometric slabs in vacuum, at 0 K, with the film strained to the substrate. Indices are on the axes of each space group's standard setting. Each crystal was relaxed beforehand in r²SCAN+rVV10 in VASP. The learned potential PET-MAD ranked its faces and endings, and with D3 chose the arrangement, and but for magnetic metals and some other magnets set the film's thinning and inner displacements and each slab's far face, which DFT holds as they are. r²SCAN+rVV10 in our DFT code (PAW, 480 eV, dipole correction) relaxed up to 6 Å on each side of the interface, and the same atoms of each slab alone, for up to three pairs of endings. The values are those of the pair with the highest work of separation less the cost of its two cuts, which is the potential's less what the bare slabs gain in DFT. Band edges are those of the unstrained bulk crystals in HSE06, plus any spin–orbit shift from r²SCAN in VASP, lined up by the atoms' potentials in each slab's middle, and followed to the interface along any field there.", "check_against_measurements": {"summary": "The barriers were compared with published measurements on 249 pairs, whatever face was measured and with a pair's two barriers related by its measured gap, and were 0.45 eV off for electrons and 0.53 for holes (root mean square), with the largest misses on wide gaps. Their differences between two substrates under one metal beat predicting none, though for electrons only narrowly without the gaps of over 5 eV, but those between two metals on one substrate didn't: they were 0.44 eV off against 0.38, though 70% of those measured at 0.2 eV or more had the right sign. The works were compared with those of 62 pairs, mostly from liquid drops on ceramics or glass and then raised by 28% (the median by which the solid metals' calculated surface energies exceed their liquids' measured surface tensions), and were 0.76 J/m² too high on average, most of all on nitrides, SiC and diamond, and their differences were worse than predicting none (1.04 against 0.54 J/m²). The dipole is unchecked. Where two metals' barriers were calculated to differ by 0.65 eV or more, the measured difference was typically a third of that, so a ranking of metals is the calculation's, and may not hold in real contacts. The 25 electron barriers that were calculated at 0.6 eV or less, with 1.5 eV or more for holes, were 0.5 eV too low on average. About a fifth of the library was added after this comparison: most of its magnets, ordered alloys and semimetals, every crystal of over 24 atoms, and those with Pr, Nd or a noble gas. Eleven electron barriers with those metals, seven of them Cr's, were then 0.77 eV off, or 0.43 without Cr on BN, which was 2.2 eV too low. Three more were stopped unfinished.", "properties": {"electron barrier": {"bar": "missed, with an error in a change of substrate of 0.63 eV, against a bar of 0.40 and 1.31 for predicting no change", "least_change_taken_as_resolved": "0.65 eV"}, "hole barrier": {"bar": "missed, with an error in a change of substrate of 0.80 eV, against a bar of 0.40 and 1.71 for predicting no change", "least_change_taken_as_resolved": "0.8 eV"}}, "failed": {"a barrier's change between two metals on one substrate": "an error of 0.44 eV, against a bar of 0.40 and 0.38 for predicting no change", "work of separation": "an error in a change of 1.04 J/m², against a bar of 0.45 and 0.54 for predicting no change"}}, "known_limit": "Against measurements of liquid metals on crystals with a gap, this method's works of separation did worse than predicting no change. They are those of ideal, clean faces, and can be many times the measured ones, above all on diamond, SiC and nitrides.", "warnings": ["Nothing tests how far the two crystals would react in time, or whether this interface could be grown. Other faces, endings or oxygen contents can give very different values."], "substrate": {"formula": "WS2", "space_group": "P6_3/mmc", "lattice_lengths_A": [3.167, 3.167, 12.419], "face": "(0001)", "cells_in_the_ending": 1, "outer_planes_before_relaxing": "S, W at 1.6 Å", "on_the_relaxed_bare_face": "each element's outermost atom lies at a depth of 0.0 Å for S and 1.6 Å for W", "hse06_gap_eV": 1.5, "r2scan_rvv10_gap_without_spin_orbit_coupling_eV": 1.11, "spin_orbit_coupling_included": true, "bare_ionisation_energy_eV": 5.46, "bare_electron_affinity_eV": 3.95}, "film": {"formula": "Y3Ge4", "space_group": "Cmcm", "lattice_lengths_A": [4.066, 10.633, 14.208], "face": "(001)", "cells_in_the_ending": 1, "outer_planes_before_relaxing": "YGe, YGe at 2.2 Å", "on_the_relaxed_bare_face": "each element's outermost atom lies at a depth of 0.0 Å for Ge and 0.0 Å for Y", "note": "The lattice lengths are the unstrained crystal's, and the bare levels the strained film's.", "bare_work_function_eV": 3.02}, "fit": "2 cells of Y₃Ge₄(001) on 5 of WS₂(0001), with [1-10] along [1-100], in 43.4 Å² and 88 atoms; the film is strained by +4.3% and −3.6% in the plane and +0.0% along its normal", "values": {"electron_barrier_eV": 0.37, "hole_barrier_eV": 1.14, "work_of_separation_J_per_m2": 0.72, "shortest_distance_across_A": 2.87, "interface_dipole_eV": -1.3}, "standard_errors": {}, "definitions": {"electron_barrier_eV": "The substrate's conduction edge less the Fermi level.", "hole_barrier_eV": "The Fermi level less the substrate's valence edge.", "work_of_separation_J_per_m2": "The energy to part the interface into two relaxed slabs, with the film still strained.", "shortest_distance_across_A": "The shortest distance between an atom of the substrate and one of the film.", "interface_dipole_eV": "How far joining raises the film's levels against the substrate's, from where a common vacuum level puts them."}, "search": ["the learned potential PET-MAD, with D3's dispersion, relaxed 48 placings of 3 pairs of endings, and has a work of separation of 1.20 J/m² for this one", "WS₂ ends, before relaxing and in one cell of its face, in S, W at 1.6 Å", "Y₃Ge₄ ends, before relaxing and in one cell of its face, in YGe, YGe at 2.2 Å"], "other_endings": ["in the same DFT with Y₃Ge₄ ending in YGe, Ge at 1.5 Å, YGe at 3.0 Å, which ranks 0.25 J/m² behind: electron barrier 0.34 eV, hole barrier 1.16 eV, dipole −0.25 eV and work of separation 0.55 J/m², with a bare work function of 4.04 eV for Y₃Ge₄ and Y–S nearest across (its joined cell's furthest atom, of Ge, moved 0.27 Å)", "in the same DFT with Y₃Ge₄ ending in Ge, YGe at 1.5 Å, which ranks 0.36 J/m² behind: electron barrier 0.52 eV, hole barrier 0.99 eV, dipole −0.13 eV and work of separation 0.35 J/m², with a bare work function of 4.34 eV for Y₃Ge₄ and Ge–S nearest across (its joined cell's furthest atom, of Ge, moved 0.61 Å)"], "bonding": "shortest distance across 2.87 Å (Y–S, the film's atom first); contacts within 1.17 times their covalent radii and 0.7 Å of both atoms' shortest: Y–S 9.2 per nm² at 2.87–3.10 Å", "structure": {"cell_A": [[0.0, 5.486, 0.0], [-7.919, -2.743, 0.0], [0.0, 0.0, 50.4]], "symbols": "S W S S W S S W S S W S S W S S W S S W S S W S S W S S W S S W S S W S S W S S W S S W S S W S S W S S W S S W S S W S Ge Y Ge Y Ge Ge Y Ge Y Ge Y Ge Ge Y Ge Y Ge Y Ge Ge Y Ge Y Ge Y Ge Ge Y", "substrate_atoms": 60, "positions_from_the_learned_potential_A": [[-4.75, 0.91, 6.76], [-6.34, 1.83, 8.32], [-4.75, 0.91, 9.89], [-6.33, 1.83, 12.94], [-4.75, 0.91, 14.5], [-6.33, 1.83, 16.06], [-4.75, 0.91, 19.15], [-6.33, 1.83, 20.71], [-4.75, 0.91, 22.27], [-6.34, 1.84, 25.33], [-4.76, 0.92, 26.89], [-6.33, 1.84, 28.46], [-1.58, 0.91, 6.76], [-3.17, 1.83, 8.32], [-1.58, 0.91, 9.89], [-3.17, 1.83, 12.94], [-1.58, 0.91, 14.5], [-3.17, 1.83, 16.06], [-1.58, 0.91, 19.15], [-3.17, 1.83, 20.71], [-1.58, 0.91, 22.27], [-3.18, 1.83, 25.31], [-1.59, 0.91, 26.87], [-3.16, 1.8, 28.44], [-3.17, 3.66, 6.76], [-4.75, -0.92, 8.32], [-3.17, 3.66, 9.89], [-4.75, -0.91, 12.94], [-3.17, 3.66, 14.5], [-4.75, -0.91, 16.06], [-3.17, 3.66, 19.15], [-4.75, -0.91, 20.71], [-3.17, 3.66, 22.27], [-4.76, -0.91, 25.33], [-3.19, 3.65, 26.89], [-4.74, -0.88, 28.5], [-6.33, -1.83, 6.76], [-0.0, 1.83, 8.32], [-6.33, -1.83, 9.89], [-0.0, 1.83, 12.94], [-6.33, -1.83, 14.5], [-0.0, 1.83, 16.06], [-6.33, -1.83, 19.15], [-0.0, 1.83, 20.71], [-6.33, -1.83, 22.27], [-7.91, -0.91, 25.32], [-6.33, -1.82, 26.9], [-0.03, 1.83, 28.47], [-7.92, 0.91, 6.76], [-1.58, 4.57, 8.32], [-7.92, 0.91, 9.89], [-1.58, 4.57, 12.94], [-0.0, 3.66, 14.5], [-1.58, 4.57, 16.06], [-0.0, 3.66, 19.15], [-1.58, 4.57, 20.71], [-0.0, 3.66, 22.27], [-1.59, 4.56, 25.32], [-7.92, 0.92, 26.9], [-1.61, 4.58, 28.43], [-5.1, 0.18, 43.64], [-0.1, 4.34, 42.55], [-2.89, 0.24, 42.34], [-1.18, 1.6, 40.31], [-2.27, 4.2, 40.4], [-2.9, 0.23, 38.36], [-0.09, 4.37, 38.17], [-5.36, 0.67, 36.8], [-2.71, -0.28, 35.43], [-7.84, 1.13, 35.25], [-1.64, 2.52, 33.23], [-0.49, -0.11, 33.2], [-7.85, 1.1, 31.3], [-2.66, -0.37, 30.99], [-1.14, 1.55, 43.64], [-4.06, 2.97, 42.55], [-6.85, -1.13, 42.34], [-5.14, 0.23, 40.31], [-6.23, 2.83, 40.4], [-6.86, -1.14, 38.36], [-4.05, 3.0, 38.17], [-1.4, 2.05, 36.8], [-6.67, -1.65, 35.44], [-3.88, 2.49, 35.24], [-5.62, 1.13, 33.22], [-4.5, -1.5, 33.21], [-3.85, 2.46, 31.3], [-6.51, -1.82, 30.77]], "relaxed_positions_A": [[-4.75, 0.91, 6.76], [-6.34, 1.83, 8.32], [-4.75, 0.91, 9.89], [-6.33, 1.83, 12.94], [-4.75, 0.91, 14.5], [-6.33, 1.83, 16.06], [-4.75, 0.91, 19.15], [-6.33, 1.83, 20.71], [-4.75, 0.91, 22.27], [-6.38, 1.84, 25.34], [-4.78, 0.92, 26.89], [-6.35, 1.84, 28.49], [-1.58, 0.91, 6.76], [-3.17, 1.83, 8.32], [-1.58, 0.91, 9.89], [-3.17, 1.83, 12.94], [-1.58, 0.91, 14.5], [-3.17, 1.83, 16.06], [-1.58, 0.91, 19.15], [-3.17, 1.83, 20.71], [-1.58, 0.91, 22.27], [-3.2, 1.82, 25.31], [-1.63, 0.91, 26.88], [-3.21, 1.8, 28.46], [-3.17, 3.66, 6.76], [-4.75, -0.92, 8.32], [-3.17, 3.66, 9.89], [-4.75, -0.91, 12.94], [-3.17, 3.66, 14.5], [-4.75, -0.91, 16.06], [-3.17, 3.66, 19.15], [-4.75, -0.91, 20.71], [-3.17, 3.66, 22.27], [-4.79, -0.91, 25.33], [-3.22, 3.64, 26.9], [-4.77, -0.89, 28.51], [-6.33, -1.83, 6.76], [-0.0, 1.83, 8.32], [-6.33, -1.83, 9.89], [0.0, 1.83, 12.94], [-6.33, -1.83, 14.5], [0.0, 1.83, 16.06], [-6.33, -1.83, 19.15], [0.0, 1.83, 20.71], [-6.33, -1.83, 22.27], [-7.94, -0.91, 25.35], [-6.35, -1.82, 26.91], [-0.05, 1.82, 28.49], [-7.92, 0.91, 6.76], [-1.58, 4.57, 8.32], [-7.92, 0.91, 9.89], [-1.58, 4.57, 12.94], [0.0, 3.66, 14.5], [-1.58, 4.57, 16.06], [0.0, 3.66, 19.15], [-1.58, 4.57, 20.71], [0.0, 3.66, 22.27], [-1.62, 4.56, 25.34], [-7.95, 0.92, 26.92], [-1.65, 4.57, 28.47], [-5.08, 0.19, 43.67], [-0.08, 4.35, 42.59], [-2.87, 0.26, 42.37], [-1.16, 1.61, 40.34], [-2.25, 4.22, 40.43], [-2.88, 0.24, 38.4], [-0.07, 4.39, 38.2], [-5.34, 0.69, 36.83], [-2.68, -0.29, 35.48], [-7.81, 1.12, 35.29], [-1.61, 2.49, 33.31], [-0.44, -0.12, 33.23], [-7.8, 1.1, 31.33], [-2.57, -0.35, 31.12], [-1.12, 1.56, 43.67], [-4.04, 2.98, 42.59], [-6.83, -1.11, 42.37], [-5.12, 0.24, 40.34], [-6.21, 2.85, 40.43], [-6.84, -1.13, 38.4], [-4.03, 3.02, 38.2], [-1.38, 2.06, 36.83], [-6.63, -1.66, 35.48], [-3.85, 2.49, 35.29], [-5.57, 1.12, 33.3], [-4.44, -1.5, 33.23], [-3.82, 2.47, 31.32], [-6.5, -1.81, 30.91]], "largest_force_eV_per_A": 0.019}, "run_times": ["structure search with the learned potential PET-MAD and D3 (88 atoms): 90 s on 16 vCPUs (AMD EPYC).", "r²SCAN+rVV10 potentials and edges of a bulk crystal in our DFT code (6 atoms): 7 s on 16 vCPUs (AMD EPYC).", "HSE06 band edges of a bulk crystal in our DFT code (6 atoms): 10 s on 16 vCPUs (AMD EPYC).", "r²SCAN+rVV10 relaxation of a slab in our DFT code, 7 runs (28 to 88 atoms): 38 to 299 s each on 16 vCPUs (Intel Xeon).", "r²SCAN+rVV10 single point of a slab in our DFT code, 7 runs (28 to 88 atoms): 19 to 290 s each on 16 vCPUs (AMD EPYC, Intel Xeon)."]}